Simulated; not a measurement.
{"formula": "V7Au", "space_group": "Pm-3", "property": "Bader charges", "method": {"name": "r²SCAN, with Bader's analysis of the density", "program": "our DFT code", "known_error": "In our tests on over 100 crystals, our DFT code's and VASP's mean charges of an element differed by 0.01 e in the median, and by about 0.3 e at most, in perchlorates, where our DFT code's match a calculation with all the electrons."}, "notes": ["Sites are numbered by element in the order of the structure's list, and are given only where an element's atoms differ by 0.05 e or more.", "A Bader charge is not an oxidation state: in a salt it's usually smaller, and in an alloy it also counts how the atoms share the space.", "Our own script averages the atoms' charges, and gives any maximum of the density on a bond between two like atoms of a non-metal or metalloid to those atoms.", "Electrons between the atoms, as in an electride, count as an atom's unless the density has a maximum there.", "The values leave out spin–orbit coupling."], "values": {"mean_charges_e": {"V": 0.3, "Au": -2.07}, "charges_of_unlike_sites_e": {"V1": -0.13, "V2": 0.37}, "mean_basin_volumes_Å3": {"V": 12.6, "Au": 22.2}}, "structure": {"cell": {"a": 4.793}, "sites": [["V", "1a", 0, 0, 0], ["V", "6f", 0.242, 0, 0.5], ["Au", "1b", 0.5, 0.5, 0.5]], "relaxed_in": "r²SCAN", "starting_structure": "a guess, made by putting other elements into another crystal's structure, and relaxing or resizing it with learned potentials"}, "ground_state": {"method": "r²SCAN", "program": "our DFT code", "energy_above_hull_meV_per_atom": 0, "magnetic_order": "none"}, "run_times": {"this_property": ["Our DFT code, r²SCAN single point with Bader charges (8 atoms, 864 k-points): 35 s on 4 vCPUs (AMD EPYC)."]}}